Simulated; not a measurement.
{"material": "Pnma MoO₃(100) on Fd-3m La₂Zr₂O₇(110)", "family": "junctions of semiconductors and insulators", "design": {"substrate": "La2Zr2O7", "film": "MoO3", "fit": 1}, "method": "One abrupt interface between two stoichiometric slabs in vacuum, at 0 K, with the film strained to the substrate. Indices are on the axes of each space group's standard setting. Each crystal was relaxed beforehand in r²SCAN+rVV10 in VASP. The learned potential PET-MAD ranked its faces and endings, and with D3 chose the arrangement, and but for magnetic metals and some other magnets set the film's thinning and inner displacements and each slab's far face, which DFT holds as they are. r²SCAN+rVV10 in our DFT code (PAW, 480 eV, dipole correction) relaxed up to 6 Å on each side of the interface, and the same atoms of each slab alone, for up to three pairs of endings. The values are those of the pair with the highest work of separation less the cost of its two cuts, which is the potential's less what the bare slabs gain in DFT. Band edges are those of the unstrained bulk crystals in HSE06, plus any spin–orbit shift from r²SCAN in VASP, lined up by the atoms' potentials in each slab's middle, and followed to the interface along any field there.", "check_against_measurements": {"summary": "The valence offsets were compared with published measurements on 103 pairs, whatever face was measured, and the conduction offsets on 40, many of them derived from measured gaps. They were 0.91 and 0.93 eV off (root mean square). Half of the valence offsets were within 0.38 eV, but 19 missed by over 1 eV, and the worst by 3.9 eV. Sorted afterwards, those with a face that is said to be made neutral by a partly filled plane, or with a warning of a field, did no better than predicting no change, and those with a gap of over 6 eV were about 1.2 eV off. The work and the dipole are unchecked. About a fifth of the library was added after this comparison: most of its magnets, ordered alloys and semimetals, every crystal of over 24 atoms, and those with Pr, Nd or a noble gas.", "properties": {"valence offset": {"bar": "missed, with a mean error in a change of 0.92 eV, against a bar of 0.35 and 1.76 for predicting no change", "least_change_taken_as_resolved": "0.95 eV"}, "conduction offset": {"bar": "missed, with a mean error in a change of 0.70 eV, against a bar of 0.35 and 1.42 for predicting no change", "least_change_taken_as_resolved": "0.95 eV"}}}, "known_limit": "Our DFT code often warns that a k-mesh, which is shifted off Γ, lacks the crystal's symmetry. For 107 bulk crystals with that warning, the HSE06 gaps were within 0.1 eV of VASP's. Its effect on the slabs is untested.", "warnings": ["Nothing tests how far the two crystals would react in time, or whether this interface could be grown. Other faces, endings or oxygen contents can give very different values."], "caution": "Some of these results are doubtful; see the notes after them.", "substrate": {"formula": "La2Zr2O7", "space_group": "Fd-3m", "lattice_lengths_A": [10.784, 10.784, 10.784], "face": "(110)", "cells_in_the_ending": 1, "outer_planes_before_relaxing": "O₂, LaZr at 0.3 Å, O₂ at 0.7 Å, La₂Zr₂O₆ at 2.2 Å (the cut goes through a plane of O₄, and leaves it partly filled, with O₂)", "on_the_relaxed_bare_face": "each element's outermost atom lies at a depth of 0.0 Å for O, 0.2 Å for La and 0.3 Å for Zr", "hse06_gap_eV": 5.55, "r2scan_rvv10_gap_without_spin_orbit_coupling_eV": 4.49, "spin_orbit_coupling_included": true, "bare_ionisation_energy_eV": 6.64, "bare_electron_affinity_eV": 1.1}, "film": {"formula": "MoO3", "space_group": "Pnma", "lattice_lengths_A": [13.616, 3.687, 3.901], "face": "(100)", "cells_in_the_ending": 1, "outer_planes_before_relaxing": "O, MoO at 1.8 Å, O at 2.2 Å", "on_the_relaxed_bare_face": "each element's outermost atom lies at a depth of 0.0 Å for O and 1.7 Å for Mo", "note": "The lattice lengths are the unstrained crystal's, and the bare levels the strained film's.", "hse06_gap_eV": 3.2, "r2scan_rvv10_gap_without_spin_orbit_coupling_eV": 2.25, "spin_orbit_coupling_included": true, "bare_ionisation_energy_eV": 9.52, "bare_electron_affinity_eV": 6.32}, "fit": "6 cells of MoO₃(100) on 1 of La₂Zr₂O₇(110), with [001] along [1-10], in 82.2 Å² and 254 atoms; the film is strained by −2.3% and −2.5% in the plane and +3.3% along its normal", "values": {"valence_offset_eV": -1.87, "conduction_offset_eV": -4.21, "work_of_separation_J_per_m2": 0.31, "shortest_distance_across_A": 2.39, "interface_dipole_eV": 1.01, "alignment": "staggered (type II), with the lower conduction edge in MoO₃ and the higher valence edge in La₂Zr₂O₇"}, "standard_errors": {}, "definitions": {"valence_offset_eV": "The film's valence edge less the substrate's.", "conduction_offset_eV": "The film's conduction edge less the substrate's.", "work_of_separation_J_per_m2": "The energy to part the interface into two relaxed slabs, with the film still strained.", "shortest_distance_across_A": "The shortest distance between an atom of the substrate and one of the film.", "interface_dipole_eV": "How far joining raises the film's levels against the substrate's, from where a common vacuum level puts them."}, "search": ["the learned potential PET-MAD, with D3's dispersion, relaxed 32 placings, and has a work of separation of 0.64 J/m² for this one", "La₂Zr₂O₇ ends, before relaxing and in one cell of its face, in O₂, LaZr at 0.3 Å, O₂ at 0.7 Å, La₂Zr₂O₆ at 2.2 Å (the cut goes through a plane of O₄, and leaves it partly filled, with O₂)", "MoO₃ ends, before relaxing and in one cell of its face, in O, MoO at 1.8 Å, O at 2.2 Å"], "other_endings": [], "bonding": "shortest distance across 2.39 Å (O–Zr, the film's atom first); contacts within 1.17 times their covalent radii and 0.7 Å of both atoms' shortest: O–Zr 1.2 per nm² at 2.39 Å, O–La 1.2 per nm² at 2.53 Å", "structure": {"cell_A": [[7.625, 0.0, 0.0], [0.0, 10.784, 0.0], [0.0, 0.0, 56.0]], "symbols": "O O La Zr O O La La Zr Zr O O O O O O O O O O La La Zr Zr O O O O La La Zr Zr O O O O O O O O O O La La Zr Zr O O O O La La Zr Zr O O O O O O O O O O La La Zr Zr O O O O La La Zr Zr O O O O O O O O O O La La Zr Zr O O O O La La Zr Zr O O O O O O O O La Zr O O O Mo O O O O Mo O O Mo O O O O Mo O O Mo O O O O Mo O O Mo O O O O Mo O O Mo O O O O Mo O O Mo O O O O Mo O O Mo O O O O Mo O O Mo O O O O Mo O O Mo O O O O Mo O O Mo O O O O Mo O O Mo O O O O Mo O O Mo O O O O Mo O O Mo O O O O Mo O O Mo O O O O Mo O O Mo O O O O Mo O O Mo O O O O Mo O O Mo O O O O Mo O O Mo O O O O Mo O", "substrate_atoms": 110, "positions_from_the_learned_potential_A": [[5.93, 8.13, 7.09], [1.7, 8.14, 7.08], [3.81, 9.62, 7.31], [7.62, 9.26, 7.41], [1.49, 0.01, 7.63], [6.13, 0.01, 7.63], [1.93, 6.74, 9.09], [5.7, 6.74, 9.08], [1.81, 1.2, 9.25], [5.82, 1.2, 9.25], [3.81, 8.34, 9.12], [0.0, 5.55, 9.23], [0.0, 2.13, 9.17], [3.81, 0.68, 8.95], [0.0, 8.57, 9.24], [3.81, 5.23, 9.16], [1.6, 10.75, 10.77], [2.25, 2.71, 10.62], [5.37, 2.71, 10.62], [6.03, 10.75, 10.77], [7.62, 4.05, 10.93], [3.81, 9.31, 11.16], [7.62, 9.36, 11.15], [3.81, 4.12, 10.93], [6.03, 8.11, 11.41], [5.38, 5.39, 11.44], [2.24, 5.39, 11.44], [1.6, 8.11, 11.41], [5.72, 1.35, 12.97], [1.91, 1.35, 12.97], [5.72, 6.74, 12.97], [1.91, 6.74, 12.97], [0.0, 2.7, 12.97], [3.81, 0.0, 12.97], [3.81, 7.63, 12.97], [0.0, 5.85, 12.97], [3.81, 3.16, 12.97], [0.0, 10.32, 12.97], [5.39, 5.39, 14.55], [6.05, 8.09, 14.55], [1.58, 8.09, 14.55], [2.23, 5.39, 14.55], [3.81, 9.44, 14.88], [0.0, 4.04, 14.88], [3.81, 4.04, 14.88], [0.0, 9.44, 14.88], [2.23, 2.7, 15.2], [1.58, 0.0, 15.2], [6.05, 0.0, 15.2], [5.39, 2.7, 15.2], [1.91, 6.74, 16.78], [5.72, 6.74, 16.78], [1.91, 1.35, 16.78], [5.72, 1.35, 16.78], [3.81, 8.09, 16.78], [0.0, 5.39, 16.78], [0.0, 2.23, 16.78], [3.81, 0.46, 16.78], [0.0, 8.55, 16.78], [3.81, 4.93, 16.78], [1.58, 0.0, 18.36], [2.23, 2.7, 18.36], [5.39, 2.7, 18.36], [6.05, 0.0, 18.36], [0.0, 4.04, 18.69], [3.81, 9.44, 18.69], [0.0, 9.44, 18.69], [3.81, 4.04, 18.69], [6.05, 8.09, 19.02], [5.39, 5.39, 19.02], [2.23, 5.39, 19.02], [1.58, 8.09, 19.02], [5.72, 1.35, 20.6], [1.91, 1.35, 20.6], [5.72, 6.74, 20.6], [1.91, 6.74, 20.6], [0.0, 2.7, 20.6], [3.81, 0.0, 20.6], [3.81, 7.63, 20.6], [0.0, 5.85, 20.6], [3.81, 3.16, 20.6], [0.0, 10.32, 20.6], [5.38, 5.38, 22.1], [6.02, 8.12, 22.12], [1.6, 8.12, 22.12], [2.25, 5.38, 22.1], [3.8, 9.33, 22.46], [0.01, 4.07, 22.65], [3.81, 4.13, 22.65], [7.62, 9.33, 22.47], [2.25, 2.71, 22.87], [1.6, 10.76, 22.75], [6.03, 10.76, 22.76], [5.39, 2.72, 22.88], [1.92, 6.72, 24.62], [5.7, 6.73, 24.59], [1.82, 1.2, 24.29], [5.83, 1.22, 24.29], [3.79, 8.23, 24.39], [0.0, 5.52, 24.35], [0.01, 2.17, 24.34], [3.82, 0.65, 24.5], [7.61, 8.53, 24.34], [3.82, 5.16, 24.42], [1.47, 10.75, 25.83], [6.11, 0.0, 25.86], [3.9, 9.65, 26.25], [0.02, 9.28, 26.24], [5.84, 8.17, 26.39], [1.68, 8.1, 26.43], [7.29, 0.7, 48.92], [7.41, 0.7, 47.26], [1.53, 0.7, 47.0], [7.15, 2.5, 46.66], [3.39, 0.7, 44.78], [1.39, 2.5, 44.48], [3.12, 2.5, 44.2], [3.23, 2.5, 42.54], [1.33, 0.7, 41.89], [1.21, 0.69, 40.22], [3.29, 0.66, 39.95], [1.49, 2.48, 39.63], [1.43, 0.69, 37.77], [7.25, 2.51, 37.45], [1.71, 2.47, 37.18], [1.58, 2.44, 35.52], [7.31, 0.65, 34.84], [7.42, 0.65, 33.19], [1.53, 0.59, 32.9], [7.2, 2.44, 32.57], [3.42, 0.66, 30.77], [1.41, 2.39, 30.21], [3.16, 2.4, 30.02], [3.35, 2.24, 28.36], [3.48, 0.7, 48.92], [3.6, 0.7, 47.26], [5.34, 0.7, 47.0], [3.33, 2.5, 46.66], [7.21, 0.7, 44.78], [5.2, 2.5, 44.48], [6.93, 2.5, 44.2], [7.05, 2.5, 42.54], [5.15, 0.7, 41.89], [5.02, 0.69, 40.22], [7.1, 0.66, 39.95], [5.3, 2.48, 39.63], [5.25, 0.69, 37.77], [3.44, 2.51, 37.45], [5.52, 2.47, 37.18], [5.4, 2.44, 35.52], [3.5, 0.65, 34.84], [3.61, 0.67, 33.18], [5.34, 0.69, 32.9], [3.31, 2.46, 32.59], [7.2, 0.65, 30.6], [5.22, 2.47, 30.36], [6.94, 2.46, 30.02], [6.98, 2.45, 28.35], [7.29, 4.3, 48.92], [7.41, 4.29, 47.26], [1.53, 4.3, 47.0], [7.15, 6.09, 46.66], [3.39, 4.3, 44.78], [1.39, 6.1, 44.48], [3.12, 6.1, 44.2], [3.23, 6.1, 42.54], [1.33, 4.3, 41.89], [1.21, 4.29, 40.22], [3.29, 4.26, 39.95], [1.49, 6.07, 39.63], [1.43, 4.28, 37.77], [7.25, 6.11, 37.45], [1.71, 6.06, 37.18], [1.58, 6.04, 35.52], [7.31, 4.24, 34.84], [7.41, 4.25, 33.18], [1.53, 4.27, 32.89], [7.17, 6.05, 32.55], [3.35, 4.23, 30.54], [1.41, 6.09, 30.23], [3.15, 6.03, 29.97], [3.28, 6.03, 28.29], [3.48, 4.3, 48.92], [3.6, 4.29, 47.26], [5.34, 4.3, 47.0], [3.33, 6.09, 46.66], [7.21, 4.3, 44.78], [5.2, 6.1, 44.48], [6.93, 6.1, 44.2], [7.05, 6.1, 42.54], [5.15, 4.3, 41.89], [5.02, 4.29, 40.22], [7.1, 4.26, 39.95], [5.3, 6.07, 39.63], [5.25, 4.28, 37.77], [3.44, 6.11, 37.45], [5.52, 6.06, 37.18], [5.4, 6.04, 35.52], [3.5, 4.24, 34.84], [3.6, 4.24, 33.18], [5.34, 4.24, 32.87], [3.34, 6.04, 32.53], [7.26, 4.24, 30.6], [5.21, 6.0, 30.25], [6.96, 6.02, 29.99], [7.07, 6.0, 28.32], [7.29, 7.89, 48.92], [7.41, 7.89, 47.26], [1.53, 7.89, 47.0], [7.15, 9.69, 46.66], [3.39, 7.89, 44.78], [1.39, 9.69, 44.48], [3.12, 9.69, 44.2], [3.23, 9.69, 42.54], [1.33, 7.89, 41.89], [1.21, 7.88, 40.22], [3.29, 7.85, 39.95], [1.49, 9.67, 39.63], [1.43, 7.88, 37.77], [7.25, 9.7, 37.45], [1.71, 9.66, 37.18], [1.58, 9.63, 35.52], [7.31, 7.84, 34.84], [7.41, 7.83, 33.18], [1.53, 7.87, 32.88], [7.1, 9.63, 32.51], [3.45, 7.84, 30.56], [1.37, 9.61, 30.58], [3.06, 9.64, 30.24], [3.04, 9.83, 28.54], [3.48, 7.89, 48.92], [3.6, 7.89, 47.26], [5.34, 7.89, 47.0], [3.33, 9.69, 46.66], [7.21, 7.89, 44.78], [5.2, 9.69, 44.48], [6.93, 9.69, 44.2], [7.05, 9.69, 42.54], [5.15, 7.89, 41.89], [5.02, 7.88, 40.22], [7.1, 7.85, 39.95], [5.3, 9.67, 39.63], [5.25, 7.88, 37.77], [3.44, 9.7, 37.45], [5.52, 9.66, 37.18], [5.4, 9.63, 35.52], [3.5, 7.84, 34.84], [3.61, 7.81, 33.19], [5.34, 7.8, 32.9], [3.41, 9.62, 32.52], [7.17, 7.83, 30.59], [5.21, 9.67, 30.12], [6.94, 9.64, 30.11], [7.35, 9.65, 28.44]], "relaxed_positions_A": [[5.93, 8.13, 7.09], [1.7, 8.14, 7.08], [3.81, 9.62, 7.31], [7.62, 9.26, 7.41], [1.49, 0.01, 7.63], [6.13, 0.01, 7.63], [1.93, 6.74, 9.09], [5.7, 6.74, 9.08], [1.81, 1.2, 9.25], [5.82, 1.2, 9.25], [3.81, 8.34, 9.12], [0.0, 5.55, 9.23], [0.0, 2.13, 9.17], [3.81, 0.68, 8.95], [0.0, 8.57, 9.24], [3.81, 5.23, 9.16], [1.6, 10.75, 10.77], [2.25, 2.71, 10.62], [5.37, 2.71, 10.62], [6.03, 10.75, 10.77], [7.62, 4.05, 10.93], [3.81, 9.31, 11.16], [7.62, 9.36, 11.15], [3.81, 4.12, 10.93], [6.03, 8.11, 11.41], [5.38, 5.39, 11.44], [2.24, 5.39, 11.44], [1.6, 8.11, 11.41], [5.72, 1.35, 12.97], [1.91, 1.35, 12.97], [5.72, 6.74, 12.97], [1.91, 6.74, 12.97], [0.0, 2.7, 12.97], [3.81, 0.0, 12.97], [3.81, 7.63, 12.97], [0.0, 5.85, 12.97], [3.81, 3.16, 12.97], [0.0, 10.32, 12.97], [5.39, 5.39, 14.55], [6.05, 8.09, 14.55], [1.58, 8.09, 14.55], [2.23, 5.39, 14.55], [3.81, 9.44, 14.88], [0.0, 4.04, 14.88], [3.81, 4.04, 14.88], [0.0, 9.44, 14.88], [2.23, 2.7, 15.2], [1.58, 0.0, 15.2], [6.05, 0.0, 15.2], [5.39, 2.7, 15.2], [1.91, 6.74, 16.78], [5.72, 6.74, 16.78], [1.91, 1.35, 16.78], [5.72, 1.35, 16.78], [3.81, 8.09, 16.78], [0.0, 5.39, 16.78], [0.0, 2.23, 16.78], [3.81, 0.46, 16.78], [0.0, 8.55, 16.78], [3.81, 4.93, 16.78], [1.58, 0.0, 18.36], [2.23, 2.7, 18.36], [5.39, 2.7, 18.36], [6.05, 0.0, 18.36], [0.0, 4.04, 18.69], [3.81, 9.44, 18.69], [0.0, 9.44, 18.69], [3.81, 4.04, 18.69], [6.05, 8.09, 19.02], [5.39, 5.39, 19.02], [2.23, 5.39, 19.02], [1.58, 8.09, 19.02], [5.72, 1.35, 20.6], [1.91, 1.35, 20.6], [5.72, 6.74, 20.6], [1.91, 6.74, 20.6], [0.0, 2.7, 20.6], [3.81, 0.0, 20.6], [3.81, 7.63, 20.6], [0.0, 5.85, 20.6], [3.81, 3.16, 20.6], [0.0, 10.32, 20.6], [5.38, 5.4, 22.14], [6.03, 8.1, 22.15], [1.58, 8.1, 22.16], [2.24, 5.39, 22.14], [3.81, 9.31, 22.41], [0.0, 4.06, 22.63], [3.81, 4.11, 22.63], [7.62, 9.36, 22.45], [2.24, 2.71, 22.91], [1.62, 10.75, 22.81], [6.01, 10.75, 22.81], [5.39, 2.72, 22.92], [1.92, 6.72, 24.49], [5.69, 6.72, 24.47], [1.82, 1.22, 24.32], [5.82, 1.24, 24.32], [3.8, 8.27, 24.41], [-0.01, 5.52, 24.36], [0.01, 2.16, 24.41], [3.82, 0.77, 24.65], [7.61, 8.56, 24.35], [3.81, 5.18, 24.4], [1.47, 10.75, 25.89], [6.12, -0.0, 25.91], [3.9, 9.64, 26.23], [-0.01, 9.25, 26.22], [5.86, 8.15, 26.46], [1.67, 8.1, 26.48], [7.34, 0.7, 49.0], [7.46, 0.7, 47.34], [1.58, 0.7, 47.08], [7.2, 2.5, 46.75], [3.44, 0.7, 44.87], [1.44, 2.5, 44.56], [3.17, 2.5, 44.29], [3.28, 2.5, 42.62], [1.38, 0.7, 41.97], [1.26, 0.69, 40.3], [3.34, 0.66, 40.03], [1.53, 2.48, 39.71], [1.48, 0.68, 37.85], [7.3, 2.51, 37.54], [1.76, 2.46, 37.27], [1.63, 2.44, 35.6], [7.36, 0.65, 34.93], [7.49, 0.64, 33.26], [1.6, 0.6, 33.0], [7.24, 2.44, 32.68], [3.48, 0.65, 30.88], [1.47, 2.4, 30.4], [3.23, 2.43, 30.19], [3.37, 2.35, 28.52], [3.53, 0.7, 49.0], [3.65, 0.7, 47.34], [5.39, 0.7, 47.08], [3.38, 2.5, 46.75], [7.25, 0.7, 44.87], [5.25, 2.5, 44.56], [6.98, 2.5, 44.29], [7.1, 2.5, 42.62], [5.19, 0.7, 41.97], [5.07, 0.69, 40.3], [7.15, 0.66, 40.03], [5.35, 2.48, 39.71], [5.29, 0.68, 37.85], [3.49, 2.51, 37.54], [5.57, 2.46, 37.27], [5.45, 2.44, 35.6], [3.55, 0.65, 34.93], [3.68, 0.66, 33.26], [5.41, 0.69, 33.01], [3.37, 2.45, 32.68], [7.25, 0.64, 30.82], [5.28, 2.46, 30.48], [7.03, 2.44, 30.19], [7.1, 2.44, 28.52], [7.34, 4.29, 49.0], [7.46, 4.29, 47.34], [1.58, 4.3, 47.08], [7.2, 6.09, 46.75], [3.44, 4.29, 44.87], [1.44, 6.09, 44.56], [3.17, 6.09, 44.29], [3.28, 6.1, 42.62], [1.38, 4.3, 41.97], [1.26, 4.28, 40.3], [3.34, 4.25, 40.03], [1.53, 6.07, 39.71], [1.48, 4.28, 37.85], [7.3, 6.1, 37.54], [1.76, 6.06, 37.27], [1.63, 6.03, 35.6], [7.36, 4.24, 34.93], [7.49, 4.24, 33.26], [1.6, 4.24, 33.0], [7.24, 6.04, 32.67], [3.42, 4.24, 30.75], [1.47, 6.08, 30.4], [3.23, 6.04, 30.15], [3.36, 6.05, 28.49], [3.53, 4.29, 49.0], [3.65, 4.29, 47.34], [5.39, 4.3, 47.08], [3.38, 6.09, 46.75], [7.25, 4.29, 44.87], [5.25, 6.09, 44.56], [6.98, 6.09, 44.29], [7.1, 6.1, 42.62], [5.19, 4.3, 41.97], [5.07, 4.28, 40.3], [7.15, 4.25, 40.03], [5.35, 6.07, 39.71], [5.29, 4.28, 37.85], [3.49, 6.1, 37.54], [5.57, 6.06, 37.27], [5.45, 6.03, 35.6], [3.55, 4.24, 34.93], [3.67, 4.24, 33.26], [5.41, 4.24, 32.98], [3.37, 6.03, 32.67], [7.3, 4.24, 30.79], [5.28, 6.02, 30.45], [7.04, 6.03, 30.17], [7.12, 5.99, 28.51], [7.34, 7.89, 49.0], [7.46, 7.89, 47.34], [1.58, 7.89, 47.08], [7.2, 9.69, 46.75], [3.44, 7.89, 44.87], [1.44, 9.69, 44.56], [3.17, 9.69, 44.29], [3.28, 9.69, 42.62], [1.38, 7.89, 41.97], [1.26, 7.88, 40.3], [3.34, 7.85, 40.03], [1.53, 9.67, 39.71], [1.48, 7.87, 37.85], [7.3, 9.7, 37.54], [1.76, 9.65, 37.27], [1.63, 9.63, 35.6], [7.36, 7.83, 34.93], [7.48, 7.83, 33.26], [1.6, 7.88, 33.0], [7.15, 9.63, 32.66], [3.48, 7.84, 30.81], [1.44, 9.63, 30.67], [3.16, 9.64, 30.33], [3.13, 9.74, 28.64], [3.53, 7.89, 49.0], [3.65, 7.89, 47.34], [5.39, 7.89, 47.08], [3.38, 9.69, 46.75], [7.25, 7.89, 44.87], [5.25, 9.69, 44.56], [6.98, 9.69, 44.29], [7.1, 9.69, 42.62], [5.19, 7.89, 41.97], [5.07, 7.88, 40.3], [7.15, 7.85, 40.03], [5.35, 9.67, 39.71], [5.29, 7.87, 37.85], [3.49, 9.7, 37.54], [5.57, 9.65, 37.27], [5.45, 9.63, 35.6], [3.55, 7.83, 34.93], [3.68, 7.82, 33.26], [5.41, 7.79, 33.01], [3.47, 9.63, 32.66], [7.24, 7.84, 30.79], [5.27, 9.64, 30.28], [7.02, 9.63, 30.23], [7.36, 9.65, 28.57]], "largest_force_eV_per_A": 0.146}, "notes_on_the_results": {"warnings": ["La₂Zr₂O₇'s bare levels, and so the dipole, are those of its partly filled plane, and may be far from a real surface's. So may the line-up, where the crystals hardly bond.", "The joined cell has next to no gap in r²SCAN, so the offsets depend on how the states there are filled."]}, "run_times": ["structure search with the learned potential PET-MAD and D3 (254 atoms): 1,028 s on 16 vCPUs (AMD EPYC).", "r²SCAN+rVV10 potentials and edges of a bulk crystal in our DFT code, 2 runs (16 to 22 atoms): 6 to 9 s each on 16 vCPUs (AMD EPYC).", "HSE06 band edges of a bulk crystal in our DFT code (22 atoms): 13 s on 60 vCPUs (AMD EPYC).", "HSE06 band edges of a bulk crystal in our DFT code (16 atoms): 13 s on 16 vCPUs (Intel Xeon).", "r²SCAN+rVV10 relaxation of a slab in our DFT code, 3 runs (110 to 254 atoms): 78 to 1,732 s each on 16 vCPUs (AMD EPYC).", "r²SCAN+rVV10 single point of a slab in our DFT code, 3 runs (110 to 254 atoms): 64 to 594 s each on 16 vCPUs (AMD EPYC, Intel Xeon)."]}